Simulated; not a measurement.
{"title": "Ordered monolayers of R–COOH (R = 11-hydroxyundecyl) on bare Ta(110)", "method": "Plane-wave PAW DFT in VASP 6.6.1, at 0 K with no vibrations. rev-vdW-DF2 relaxed the structures, and r²SCAN+rVV10, optB88-vdW and BEEF-vdW are single points on those. The three vdW-DFs use VASP's recommended PAW datasets at 500 eV, and r²SCAN+rVV10 harder ones at 600 eV. The single points have real-space projectors, a dipole correction and on a metal a finer mesh of k-points than the relaxations. Smearing is Gaussian, of 0.15 eV on a metal and otherwise 0.03, and energies are extrapolated to none. At each density, rigid molecules with extended chains were packed from random starts, the learned potential PET-MAD-S with D3 relaxed and varied the best of those, and DFT relaxed the lowest few. The free molecule is the lowest of up to four conformers, with its chain extended. A second search on the potential began from the lowest arrangements of the heads and their protons that it had found with ethyl tails.", "known_errors": "This kind of calculation missed our marks against measured monolayers, each of which was compared at its measured density, or else at the one with the lowest energy per molecule. For 33 layers the change of work function was off by 0.5 to 0.6 eV (69 to 87%, by the functional), mostly too negative, which is about as poor as guessing one value. Only 8 of those were measured from a clean face, and there rev-vdW-DF2 was off by 0.4 eV (56%). The tilts of 22 were off by 23° (109%), mostly too large. The thicknesses of 13 were off by 18%, and the densities of 18 by 19%, both mostly too small. The energies are unchecked. A second, harder search of 55 random layers found a packing over 0.1 eV lower for 3 of them, by up to 0.3 eV (16%). It moved their changes of work function, which depend strongly on the packing, by about 0.14 eV (12%) on average, and by up to 1.6 eV. Finer k-points moved 16 layers' energies by at most 0.02 eV (0.3% on average). The layer is a perfect crystal with at most three molecules in its cell, on a flat face. So small a cell can space the heads unevenly, which overstates a layer's crowding. A real layer has disordered chains, domains and pinholes, and may rebuild the face, as thiolates do on Cu, Ag and Au by binding adatoms. The search started from the stated form of the head, with acidic protons free to move, so another form may be lower. No barrier to forming the layer, or to its falling apart, was calculated. The energies leave out the entropy that a gas loses on binding, and any solvent, so they don't by themselves say which density forms. ", "face": {"name": "bare Ta(110)", "made": "The slab was cut from the bulk crystal, with 4 atomic layers. The lowest 2 are held at the bulk's places. It keeps the lattice constants of r²SCAN+rVV10, and was relaxed again in each layer's own cell."}, "molecule": {"formula": "C₁₂H₂₄O₃", "smiles": "OC(=O)CCCCCCCCCCCO", "R": "11-hydroxyundecyl"}, "equation": "R–COOH → RCOO* + ½ H₂", "notation": "* marks what is on the face, and a negative energy is downhill from the clean face and the gas. A tilt is from the face's normal, and the thickness runs from the clean face's highest atom to each molecule's highest, both other than H, and is averaged over the cell's molecules. The change of work function is that of the vacuum level over the face, against that under the slab.", "layers": [{"molecules_per_nm²": 5.21, "area_per_molecule_Å²": 19.2, "molecules_in_the_cell": 2, "k_points": "5×9", "energy_of_the_equation_per_molecule_eV": {"rev-vdW-DF2": -4.11, "r²SCAN+rVV10": -4.46, "optB88-vdW": -4.49, "BEEF-vdW": -3.47}, "energy_per_area_in_rev-vdW-DF2_eV_per_nm²": -21.4, "change_of_work_function_eV": {"rev-vdW-DF2": -0.77, "r²SCAN+rVV10": -0.92, "optB88-vdW": -0.67, "BEEF-vdW": -0.63}, "work_function_of_the_clean_slab_eV": {"rev-vdW-DF2": 5.02, "r²SCAN+rVV10": 5.0, "optB88-vdW": 4.99, "BEEF-vdW": 5.01}, "tilt_of_each_tail_degrees": [7, 6], "thickness_Å": 16.9, "gauche_bonds_within_the_cell's_tails": 0, "each_molecule's_bonds_to_the_face_Å": ["O–Ta 2.11, O–Ta 2.16, O–Ta 2.21, O–Ta 2.26, C–Ta 2.31, C–Ta 2.49, C–Ta 2.98", "O–Ta 2.12, O–Ta 2.17, O–Ta 2.20, O–Ta 2.21, O–Ta 2.24, C–Ta 2.36, C–Ta 2.39, C–Ta 2.67, O–Ta 2.83"], "packings_relaxed_with_the_potential": 236, "DFT's_other_packings_above_it_eV_per_molecule": [0.05, 0.1], "notes_on_the_results": {"doubts": ["A carboxylate has bent over, and binds through its carbon too, with two single C–O bonds. Its dipole is unlike the upright form's."]}}, {"molecules_per_nm²": 4.35, "area_per_molecule_Å²": 23.0, "molecules_in_the_cell": 1, "k_points": "8×10", "energy_of_the_equation_per_molecule_eV": {"rev-vdW-DF2": -4.24, "r²SCAN+rVV10": -4.64, "optB88-vdW": -4.63, "BEEF-vdW": -3.61}, "energy_per_area_in_rev-vdW-DF2_eV_per_nm²": -18.4, "change_of_work_function_eV": {"rev-vdW-DF2": -1.19, "r²SCAN+rVV10": -1.37, "optB88-vdW": -1.12, "BEEF-vdW": -1.09}, "work_function_of_the_clean_slab_eV": {"rev-vdW-DF2": 4.98, "r²SCAN+rVV10": 5.01, "optB88-vdW": 4.99, "BEEF-vdW": 5.01}, "tilt_of_each_tail_degrees": [38], "thickness_Å": 13.7, "gauche_bonds_within_the_cell's_tails": 0, "each_molecule's_bonds_to_the_face_Å": ["O–Ta 2.13, O–Ta 2.16, O–Ta 2.21, O–Ta 2.23, O–Ta 2.33, C–Ta 2.38, C–Ta 2.41, C–Ta 2.72, O–Ta 2.84"], "packings_relaxed_with_the_potential": 228, "DFT's_other_packings_above_it_eV_per_molecule": [0.02, 0.1], "notes_on_the_results": {"doubts": ["A carboxylate has bent over, and binds through its carbon too, with two single C–O bonds. Its dipole is unlike the upright form's."]}}, {"molecules_per_nm²": 3.72, "area_per_molecule_Å²": 26.8, "molecules_in_the_cell": 2, "k_points": "4×8", "energy_of_the_equation_per_molecule_eV": {"rev-vdW-DF2": -4.43, "r²SCAN+rVV10": -4.85, "optB88-vdW": -4.83, "BEEF-vdW": -3.7}, "energy_per_area_in_rev-vdW-DF2_eV_per_nm²": -16.5, "change_of_work_function_eV": {"rev-vdW-DF2": -1.08, "r²SCAN+rVV10": -1.24, "optB88-vdW": -1.01, "BEEF-vdW": -0.98}, "work_function_of_the_clean_slab_eV": {"rev-vdW-DF2": 5.06, "r²SCAN+rVV10": 5.01, "optB88-vdW": 4.99, "BEEF-vdW": 5.01}, "tilt_of_each_tail_degrees": [51, 50], "thickness_Å": 11.6, "gauche_bonds_within_the_cell's_tails": 0, "each_molecule's_bonds_to_the_face_Å": ["O–Ta 2.11, O–Ta 2.18, O–Ta 2.23, O–Ta 2.25, O–Ta 2.29, C–Ta 2.31, C–Ta 2.41, C–Ta 2.72", "O–Ta 2.09, O–Ta 2.16, O–Ta 2.16, O–Ta 2.19, C–Ta 2.32, C–Ta 2.52, O–Ta 2.87, C–Ta 2.93"], "packings_relaxed_with_the_potential": 238, "DFT's_other_packings_above_it_eV_per_molecule": [0.09], "notes_on_the_results": {"doubts": ["A carboxylate has bent over, and binds through its carbon too, with two single C–O bonds. Its dipole is unlike the upright form's."]}}], "between_the_densities": {"molecules_per_nm²_with_the_lowest_energy_per_molecule": {"rev-vdW-DF2": 3.72, "r²SCAN+rVV10": 3.72, "optB88-vdW": 3.72, "BEEF-vdW": 3.72}, "one_density_is_within_0.05_eV_of_the_lowest_in_every_method": true, "energy_of_each_added_molecule_eV": {"from 3.72 to 4.35 per nm²": {"rev-vdW-DF2": -3.1, "r²SCAN+rVV10": -3.4, "optB88-vdW": -3.4, "BEEF-vdW": -3.1}, "from 4.35 to 5.21 per nm²": {"rev-vdW-DF2": -3.4, "r²SCAN+rVV10": -3.5, "optB88-vdW": -3.8, "BEEF-vdW": -2.8}}, "note": "An added molecule's energy is a small difference between two layers, which magnifies their errors several times."}, "structure_of_one_layer": {"molecules_per_nm²": 4.35, "cell_Å": [[4.754, 2.689, 0.0], [-3.803, 2.689, 0.0], [0.0, 0.0, 42.0]], "atoms_Å": ["Ta 0.95 1.34 1.00 held", "Ta 1.90 2.69 3.33 held", "Ta -1.91 1.37 5.61", "Ta -0.98 2.67 7.95", "Ta 0.00 4.03 1.00 held", "Ta 0.00 0.00 3.33 held", "Ta 0.94 1.35 5.67", "Ta 1.93 2.77 7.89", "Ta -1.90 1.34 1.00 held", "Ta -0.95 2.69 3.33 held", "Ta -0.01 4.05 5.67", "Ta 0.07 0.06 8.01", "O -1.09 4.18 9.45", "C -2.33 3.52 9.76", "O -3.37 4.46 9.38", "C -2.35 3.13 11.21", "C -3.53 2.28 11.69", "C -3.32 1.86 13.15", "C -4.44 1.01 13.73", "C -4.17 0.58 15.18", "C -5.29 -0.27 15.79", "C -4.99 -0.71 17.22", "C -6.10 -1.57 17.83", "C -5.83 -2.01 19.27", "C -6.89 -2.98 19.80", "C -6.57 -3.50 21.20", "O -7.45 -4.56 21.61", "H -1.41 2.56 11.37", "H -2.26 4.05 11.82", "H -3.63 1.39 11.05", "H -4.47 2.85 11.59", "H -3.18 2.76 13.78", "H -2.37 1.30 13.22", "H -4.59 0.11 13.11", "H -5.40 1.57 13.69", "H -4.02 1.48 15.80", "H -3.22 0.02 15.22", "H -5.45 -1.17 15.16", "H -6.24 0.29 15.76", "H -4.82 0.18 17.85", "H -4.04 -1.28 17.24", "H -6.26 -2.47 17.20", "H -7.06 -1.01 17.80", "H -4.83 -2.50 19.32", "H -5.77 -1.12 19.93", "H -6.98 -3.84 19.12", "H -7.88 -2.48 19.81", "H -5.56 -3.94 21.22", "H -6.59 -2.67 21.94", "H -8.34 -4.19 21.75"]}, "run_times": ["rev-vdW-DF2 relaxation of a molecule in VASP, with the learned potential PET-MAD-S choosing the steps, 3 runs (39 atoms): 444 to 536 s each on 32 vCPUs (AMD EPYC).", "single points of a molecule in VASP, in rev-vdW-DF2, optB88-vdW, BEEF-vdW (39 atoms): 585 s on 32 vCPUs (AMD EPYC).", "single points of a molecule in VASP, in r²SCAN+rVV10 (39 atoms): 527 s on 32 vCPUs (AMD EPYC).", "rev-vdW-DF2 relaxation of a molecule in VASP, with the learned potential PET-MAD-S choosing the steps (2 atoms): 160 s on 8 vCPUs (AMD EPYC).", "single points of a molecule in VASP, in rev-vdW-DF2, optB88-vdW, BEEF-vdW (2 atoms): 206 s on 8 vCPUs (AMD EPYC).", "single points of a molecule in VASP, in r²SCAN+rVV10 (2 atoms): 183 s on 8 vCPUs (AMD EPYC).", "search over packings with the learned potential PET-MAD-S and D3, 12 runs (40 to 104 atoms): 193 to 726 s each on 32 vCPUs (AMD EPYC, Intel Xeon).", "rev-vdW-DF2 relaxation in VASP, with the learned potential PET-MAD-S choosing the steps, 11 runs (96 to 104 atoms): 1,270 to 5,568 s each on 32 vCPUs (AMD EPYC, Intel Xeon).", "rev-vdW-DF2 relaxation in VASP, with the learned potential PET-MAD-S choosing the steps, 11 runs (12 to 50 atoms): 560 to 2,707 s each on 16 vCPUs (AMD EPYC, Intel Xeon).", "single points in VASP, in rev-vdW-DF2, optB88-vdW, BEEF-vdW, 2 runs (96 to 104 atoms): 2,645 to 4,080 s each on 32 vCPUs (AMD EPYC).", "single points in VASP, in r²SCAN+rVV10, 6 runs (12 to 104 atoms): 2,684 to 6,676 s each on 32 vCPUs (AMD EPYC).", "single points in VASP, in rev-vdW-DF2, with spin, 2 runs (96 to 104 atoms): 1,069 to 1,259 s each on 32 vCPUs (AMD EPYC).", "single points in VASP, in rev-vdW-DF2, optB88-vdW, BEEF-vdW, 4 runs (12 to 50 atoms): 1,809 to 4,039 s each on 16 vCPUs (AMD EPYC).", "search over packings with the learned potential PET-MAD-S and D3, 6 runs (22 to 50 atoms): 88 to 422 s each on 16 vCPUs (AMD EPYC, Intel Xeon).", "single points in VASP, in rev-vdW-DF2, with spin (50 atoms): 840 s on 16 vCPUs (AMD EPYC)."]}